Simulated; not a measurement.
{"series": "Mg at the grain boundaries of Mo (bcc)", "what_changes": "the boundary", "about": "These values are gathered from the members' own records, and the series may have further members that aren't given here. A pair of members is compared in the methods that have both. The methods disagree on it if two put it in opposite orders, each by more than any stated margin, and it's otherwise too close to tell if one is within that margin. Signs are counted likewise. A percentage is null where the mean size is within the margin. Agreement between methods doesn't show that they're right.", "quantities": [{"quantity": "segregation energy, in eV: the guest's lowest form at the boundary less its lowest in the bulk, so negative where it's bound", "methods_and_checks": ["r²SCAN relaxations, from a learned potential's search, with the other methods as single points on those structures, scaled to their own lattices. They're at 0 K, with one guest in a small periodic cell. In our tests on 14 cases in metals, twice the area moved the lowest segregation energy by 0.04 eV on average (6% of the mean size, and at most 0.20 eV), and the change in the work of separation by 0.05 eV on average (5% of the mean size, and at most 0.39 eV). Harder searches on other potentials found a form over 0.05 eV lower, in the bulk or at the boundary, in none of 40 random cases, and on the faces in 1 of 40. This sort missed its lab check, of segregation energies in metals. Differences between guests' enthalpies in one metal were off by 0.43 eV, or 139% of their measured size. The median of three of our higher-energy boundaries stood for a polycrystal. Ours is the lowest site's energy at 0 K, while a measurement is made hot, and averages over many sites."], "members": [{"member": "Σ3 (112)[1-10] symmetric tilt boundary", "r²SCAN": -0.02, "PBEsol": 0.02, "RPBE": 0.0}, {"member": "Σ3 (110) twist boundary", "r²SCAN": 0.03, "PBEsol": 0.07, "RPBE": 0.05}, {"member": "Σ5 (310)[001] symmetric tilt boundary", "r²SCAN": -0.23, "PBEsol": -0.19, "RPBE": -0.22}, {"member": "Σ13 (431)[-111] symmetric tilt boundary", "r²SCAN": -0.44, "PBEsol": -0.42, "RPBE": -0.44}, {"member": "Σ11 (332)[1-10] symmetric tilt boundary", "r²SCAN": -0.31, "PBEsol": -0.26, "RPBE": -0.28}, {"member": "Σ13 (510)[001] symmetric tilt boundary", "r²SCAN": -0.81, "PBEsol": -0.77, "RPBE": -0.79}, {"member": "Σ7 (321)[-111] symmetric tilt boundary", "r²SCAN": -0.5, "PBEsol": -0.48, "RPBE": -0.51}, {"member": "Σ3 (111)[1-10] symmetric tilt boundary", "r²SCAN": -0.64, "PBEsol": -0.5, "RPBE": -0.57}, {"member": "Σ11 (113)[1-10] symmetric tilt boundary", "r²SCAN": -1.16, "PBEsol": -1.1, "RPBE": -1.11}, {"member": "Σ17 (530)[001] symmetric tilt boundary", "r²SCAN": -0.36, "PBEsol": -0.29, "RPBE": -0.32}, {"member": "Σ9 (114)[1-10] symmetric tilt boundary", "r²SCAN": -1.1, "PBEsol": -1.06, "RPBE": -1.07}, {"member": "Σ19 (116)[1-10] symmetric tilt boundary", "r²SCAN": -0.99, "PBEsol": -0.96, "RPBE": -0.94}, {"member": "Σ5 (210)[001] symmetric tilt boundary", "r²SCAN": -0.64, "PBEsol": -0.52, "RPBE": -0.59}, {"member": "Σ9 (221)[1-10] symmetric tilt boundary", "r²SCAN": -0.93, "PBEsol": -0.87, "RPBE": -0.91}, {"member": "Σ5 (001) twist boundary", "r²SCAN": -0.34, "PBEsol": -0.26, "RPBE": -0.31}], "agreement": {"margin": 0.05, "all methods": {"on_each_member's_sign": {"agree": 13, "disagree": 0, "too_close_to_tell": 2}, "on_each_pair's_order": {"agree": 96, "disagree": 0, "too_close_to_tell": 9}}, "PBEsol against r²SCAN": {"on_each_member's_sign": {"agree": 13, "disagree": 0, "too_close_to_tell": 2}, "on_each_pair's_order": {"agree": 97, "disagree": 0, "too_close_to_tell": 8}, "mean_difference": 0.0567, "mean_absolute_difference_as_percent_of_the_mean_size": 10.0, "mean_absolute_difference_in_changes_between_members_as_percent_of_their_mean_size": 8.3}, "RPBE against r²SCAN": {"on_each_member's_sign": {"agree": 13, "disagree": 0, "too_close_to_tell": 2}, "on_each_pair's_order": {"agree": 98, "disagree": 0, "too_close_to_tell": 7}, "mean_difference": 0.0287, "mean_absolute_difference_as_percent_of_the_mean_size": 5.3, "mean_absolute_difference_in_changes_between_members_as_percent_of_their_mean_size": 5.5}}}, {"quantity": "change in the ideal work of separation, in eV for each guest, when the boundary is parted into two free faces, with the guest in its lowest form on or just under either face", "methods_and_checks": ["r²SCAN relaxations, from a learned potential's search, with the other methods as single points on those structures, scaled to their own lattices. They're at 0 K, with one guest in a small periodic cell. In our tests on 14 cases in metals, twice the area moved the lowest segregation energy by 0.04 eV on average (6% of the mean size, and at most 0.20 eV), and the change in the work of separation by 0.05 eV on average (5% of the mean size, and at most 0.39 eV). Harder searches on other potentials found a form over 0.05 eV lower, in the bulk or at the boundary, in none of 40 random cases, and on the faces in 1 of 40. This sort passed its lab check, of the sign of a guest's effect on cohesion in metals. Most of those measurements are loose, and the size of the change is unchecked."], "members": [{"member": "Σ3 (112)[1-10] symmetric tilt boundary", "r²SCAN": -1.56, "PBEsol": -1.69, "RPBE": -1.45}, {"member": "Σ3 (110) twist boundary", "r²SCAN": -1.31, "PBEsol": -1.4, "RPBE": -1.25}, {"member": "Σ5 (310)[001] symmetric tilt boundary", "r²SCAN": -1.91, "PBEsol": -2.0, "RPBE": -1.75}, {"member": "Σ13 (431)[-111] symmetric tilt boundary", "r²SCAN": -1.36, "PBEsol": -1.47, "RPBE": -1.2}, {"member": "Σ11 (332)[1-10] symmetric tilt boundary", "r²SCAN": -1.55, "PBEsol": -1.7, "RPBE": -1.42}, {"member": "Σ13 (510)[001] symmetric tilt boundary", "r²SCAN": -1.5, "PBEsol": -1.54, "RPBE": -1.3}, {"member": "Σ7 (321)[-111] symmetric tilt boundary", "r²SCAN": -1.29, "PBEsol": -1.4, "RPBE": -1.13}, {"member": "Σ3 (111)[1-10] symmetric tilt boundary", "r²SCAN": -1.14, "PBEsol": -1.34, "RPBE": -1.06}, {"member": "Σ11 (113)[1-10] symmetric tilt boundary", "r²SCAN": -0.79, "PBEsol": -0.92, "RPBE": -0.66}, {"member": "Σ17 (530)[001] symmetric tilt boundary", "r²SCAN": -1.84, "PBEsol": -1.96, "RPBE": -1.7}, {"member": "Σ9 (114)[1-10] symmetric tilt boundary", "r²SCAN": -0.98, "PBEsol": -1.06, "RPBE": -0.82}, {"member": "Σ19 (116)[1-10] symmetric tilt boundary", "r²SCAN": -1.3, "PBEsol": -1.35, "RPBE": -1.15}, {"member": "Σ5 (210)[001] symmetric tilt boundary", "r²SCAN": -1.61, "PBEsol": -1.81, "RPBE": -1.51}, {"member": "Σ9 (221)[1-10] symmetric tilt boundary", "r²SCAN": -1.14, "PBEsol": -1.32, "RPBE": -1.0}, {"member": "Σ5 (001) twist boundary", "note": "The host's moves on the faces count from a stored cell, which moves by up to 0.5 Å with no guest.", "r²SCAN": -1.81, "PBEsol": -1.98, "RPBE": -1.7}], "agreement": {"margin": 0.05, "all methods": {"on_each_member's_sign": {"agree": 15, "disagree": 0}, "on_each_pair's_order": {"agree": 90, "disagree": 0, "too_close_to_tell": 15}}, "PBEsol against r²SCAN": {"on_each_member's_sign": {"agree": 15, "disagree": 0}, "on_each_pair's_order": {"agree": 92, "disagree": 0, "too_close_to_tell": 13}, "mean_difference": -0.123, "mean_absolute_difference_as_percent_of_the_mean_size": 8.8, "mean_absolute_difference_in_changes_between_members_as_percent_of_their_mean_size": 15.6}, "RPBE against r²SCAN": {"on_each_member's_sign": {"agree": 15, "disagree": 0}, "on_each_pair's_order": {"agree": 92, "disagree": 0, "too_close_to_tell": 13}, "mean_difference": 0.133, "mean_absolute_difference_as_percent_of_the_mean_size": 9.4, "mean_absolute_difference_in_changes_between_members_as_percent_of_their_mean_size": 10.9}}}]}